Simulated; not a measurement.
{"material": "P4₂/nmc ZrO₂(101) on R-3m Ca₂PI(0001)", "family": "junctions of semiconductors and insulators", "design": {"substrate": "Ca2PI", "film": "ZrO2 P4_2/nmc", "fit": 1}, "method": "One abrupt interface between two stoichiometric slabs in vacuum, at 0 K, with the film strained to the substrate. Indices are on the axes of each space group's standard setting. Each crystal was relaxed beforehand in r²SCAN+rVV10 in VASP. The learned potential PET-MAD ranked its faces and endings, and with D3 chose the arrangement, and but for magnetic metals and some other magnets set the film's thinning and inner displacements and each slab's far face, which DFT holds as they are. r²SCAN+rVV10 in our DFT code (PAW, 480 eV, dipole correction) relaxed up to 6 Å on each side of the interface, and the same atoms of each slab alone, for up to three pairs of endings. The values are those of the pair with the highest work of separation less the cost of its two cuts, which is the potential's less what the bare slabs gain in DFT. Band edges are those of the unstrained bulk crystals in HSE06, plus any spin–orbit shift from r²SCAN in VASP, lined up by the atoms' potentials in each slab's middle, and followed to the interface along any field there.", "check_against_measurements": {"summary": "The valence offsets were compared with published measurements on 103 pairs, whatever face was measured, and the conduction offsets on 40, many of them derived from measured gaps. They were 0.91 and 0.93 eV off (root mean square). Half of the valence offsets were within 0.38 eV, but 19 missed by over 1 eV, and the worst by 3.9 eV. Sorted afterwards, those with a face that is said to be made neutral by a partly filled plane, or with a warning of a field, did no better than predicting no change, and those with a gap of over 6 eV were about 1.2 eV off. The work and the dipole are unchecked. About a fifth of the library was added after this comparison: most of its magnets, ordered alloys and semimetals, every crystal of over 24 atoms, and those with Pr, Nd or a noble gas.", "properties": {"valence offset": {"bar": "missed, with a mean error in a change of 0.92 eV, against a bar of 0.35 and 1.76 for predicting no change", "least_change_taken_as_resolved": "0.95 eV"}, "conduction offset": {"bar": "missed, with a mean error in a change of 0.70 eV, against a bar of 0.35 and 1.42 for predicting no change", "least_change_taken_as_resolved": "0.95 eV"}}}, "known_limit": "Our DFT code often warns that a k-mesh, which is shifted off Γ, lacks the crystal's symmetry. For 107 bulk crystals with that warning, the HSE06 gaps were within 0.1 eV of VASP's. Its effect on the slabs is untested.", "warnings": ["Nothing tests how far the two crystals would react in time, or whether this interface could be grown. Other faces, endings or oxygen contents can give very different values."], "caution": "Some of these results are doubtful; see the notes after them.", "substrate": {"formula": "Ca2PI", "space_group": "R-3m", "lattice_lengths_A": [4.289, 4.289, 22.14], "face": "(0001)", "cells_in_the_ending": 2, "outer_planes_before_relaxing": "I, Ca₂ at 2.3 Å", "on_the_relaxed_bare_face": "each element's outermost atom lies at a depth of 0.0 Å for I, 2.1 Å for Ca and 3.4 Å for P", "hse06_gap_eV": 2.32, "r2scan_rvv10_gap_without_spin_orbit_coupling_eV": 1.91, "spin_orbit_coupling_included": true, "bare_ionisation_energy_eV": 5.37, "bare_electron_affinity_eV": 3.04}, "film": {"formula": "ZrO2", "space_group": "P4_2/nmc", "lattice_lengths_A": [3.596, 3.596, 5.201], "face": "(101)", "cells_in_the_ending": 1, "outer_planes_before_relaxing": "O₂, Zr₂ at 0.9 Å, O₂ at 1.6 Å, O₂ at 3.1 Å", "on_the_relaxed_bare_face": "each element's outermost atom lies at a depth of 0.0 Å for O and 0.9 Å for Zr", "note": "The lattice lengths are the unstrained crystal's, and the bare levels the strained film's.", "hse06_gap_eV": 5.69, "r2scan_rvv10_gap_without_spin_orbit_coupling_eV": 4.58, "spin_orbit_coupling_included": true, "bare_ionisation_energy_eV": 8.12, "bare_electron_affinity_eV": 2.42}, "fit": "4 cells of ZrO₂(101) on 6 of Ca₂PI(0001), with [1-1-1] along [1-100], in 95.6 Å² and 240 atoms; the film is strained by +3.3% and +1.8% in the plane and −2.4% along its normal", "values": {"valence_offset_eV": -2.24, "conduction_offset_eV": 1.13, "work_of_separation_J_per_m2": 0.21, "shortest_distance_across_A": 3.14, "interface_dipole_eV": 0.5, "alignment": "straddling (type I), with the lower conduction edge in Ca₂PI and the higher valence edge in Ca₂PI"}, "standard_errors": {}, "definitions": {"valence_offset_eV": "The film's valence edge less the substrate's.", "conduction_offset_eV": "The film's conduction edge less the substrate's.", "work_of_separation_J_per_m2": "The energy to part the interface into two relaxed slabs, with the film still strained.", "shortest_distance_across_A": "The shortest distance between an atom of the substrate and one of the film.", "interface_dipole_eV": "How far joining raises the film's levels against the substrate's, from where a common vacuum level puts them."}, "search": ["the learned potential PET-MAD, with D3's dispersion, relaxed 32 placings, and has a work of separation of 0.22 J/m² for this one", "Ca₂PI(0001) is made neutral by a partly filled outer plane, and ends, before relaxing and in 2 cells of its face, in I, Ca₂ at 2.3 Å", "ZrO₂ ends, before relaxing and in one cell of its face, in O₂, Zr₂ at 0.9 Å, O₂ at 1.6 Å, O₂ at 3.1 Å"], "other_endings": [], "bonding": "shortest distance across 3.14 Å (O–I, the film's atom first); contacts within 1.17 times their covalent radii and 0.7 Å of both atoms' shortest: Zr–I 2.1 per nm² at 3.40–3.47 Å", "structure": {"cell_A": [[-6.434, -3.714, 0.0], [6.434, -11.143, 0.0], [0.0, 0.0, 57.6]], "symbols": "I Ca Ca P P Ca Ca I I Ca Ca P P Ca Ca I I Ca Ca P P Ca Ca I I Ca Ca P P Ca Ca I I Ca Ca P P Ca Ca I I Ca Ca P P Ca Ca I I Ca Ca P P Ca Ca I I Ca Ca P P Ca Ca I I Ca Ca P P Ca Ca I O O Zr Zr O O O O Zr Zr O O O O Zr Zr O O O O Zr Zr O O O O Zr Zr O O O O Zr Zr O O O O Zr Zr O O O O Zr Zr O O O O Zr Zr O O O O Zr Zr O O O O Zr Zr O O O O Zr Zr O O O O Zr Zr O O O O Zr Zr O O O O Zr Zr O O O O Zr Zr O O O O Zr Zr O O O O Zr Zr O O O O Zr Zr O O O O Zr Zr O O O O Zr Zr O O O O Zr Zr O O O O Zr Zr O O O O Zr Zr O O O O Zr Zr O O O O Zr Zr O O O O Zr Zr O O O O Zr Zr O O", "substrate_atoms": 72, "positions_from_the_learned_potential_A": [[2.02, -6.26, 7.19], [0.1, -7.37, 9.42], [4.15, -7.51, 9.24], [2.14, -8.67, 10.86], [-2.14, -8.67, 10.63], [-0.06, -9.94, 12.1], [2.19, -6.17, 12.18], [4.29, -7.43, 14.42], [-0.0, -7.43, 14.42], [2.14, -8.67, 16.7], [-2.14, -8.67, 16.7], [2.14, -6.19, 18.1], [-0.0, -9.91, 18.1], [-0.0, -7.43, 19.51], [4.29, -7.43, 19.51], [-2.14, -8.67, 21.8], [2.14, -8.67, 21.8], [2.1, -6.23, 24.07], [0.04, -9.87, 24.12], [-2.14, -11.13, 25.42], [-0.02, -7.46, 25.57], [0.06, -4.9, 26.91], [-2.24, -8.72, 26.88], [2.05, -6.18, 28.93], [-0.13, -2.55, 7.19], [-2.04, -3.66, 9.42], [2.01, -3.8, 9.24], [-0.01, -4.96, 10.86], [-4.29, -4.95, 10.63], [-2.2, -6.23, 12.1], [0.05, -2.45, 12.18], [2.14, -3.71, 14.42], [-2.14, -3.71, 14.42], [0.0, -4.95, 16.7], [-4.29, -4.95, 16.7], [-0.0, -2.48, 18.1], [-2.14, -6.19, 18.1], [-2.14, -3.71, 19.51], [2.14, -3.71, 19.51], [-4.29, -4.95, 21.8], [-0.0, -4.95, 21.8], [-0.04, -2.5, 24.04], [-2.11, -6.19, 24.11], [-4.28, -7.44, 25.39], [-2.18, -3.71, 25.53], [4.4, -12.29, 26.97], [-4.39, -5.0, 26.8], [0.02, -2.45, 28.84], [4.16, -9.98, 7.19], [2.25, -11.09, 9.42], [-0.14, -0.08, 9.24], [-2.15, -1.25, 10.86], [0.0, -12.38, 10.63], [-4.34, -2.51, 12.1], [4.34, -9.88, 12.18], [6.43, -11.14, 14.42], [2.14, -11.14, 14.42], [4.29, -12.38, 16.7], [0.0, -12.38, 16.7], [4.29, -9.91, 18.1], [2.14, -13.62, 18.1], [2.14, -11.14, 19.51], [6.43, -11.14, 19.51], [-0.0, -12.38, 21.8], [4.29, -12.38, 21.8], [4.26, -9.91, 24.05], [2.19, -13.59, 24.09], [0.01, -14.85, 25.35], [2.16, -11.12, 25.58], [2.28, -8.63, 27.01], [-0.04, -12.42, 26.79], [4.66, -9.78, 29.02], [1.61, -9.2, 50.41], [4.27, -7.52, 50.08], [-1.16, -9.14, 49.4], [-1.01, -13.01, 49.56], [0.13, -10.8, 48.89], [3.38, -9.64, 48.58], [-0.72, -12.9, 47.54], [-1.24, -9.47, 47.19], [3.19, -9.3, 46.58], [-0.09, -11.13, 46.68], [1.2, -9.11, 46.06], [4.32, -7.78, 45.75], [0.14, -11.05, 44.62], [3.11, -9.62, 44.31], [4.31, -7.55, 43.7], [1.08, -9.42, 43.79], [-0.94, -12.92, 43.19], [-1.19, -9.63, 42.87], [1.18, -9.25, 41.73], [4.15, -7.82, 41.42], [-1.08, -9.46, 40.82], [5.34, -9.48, 40.9], [0.1, -11.12, 40.3], [-0.15, -7.82, 39.99], [-1.0, -13.02, 38.85], [-1.24, -9.73, 38.53], [3.17, -9.52, 37.93], [-0.06, -11.39, 38.01], [1.14, -9.32, 37.41], [4.1, -7.88, 37.1], [-0.03, -11.16, 35.95], [-0.17, -7.94, 35.64], [4.35, -7.81, 35.04], [1.08, -9.61, 35.14], [-0.83, -13.15, 34.47], [-1.48, -9.75, 34.19], [0.81, -9.21, 33.18], [4.14, -8.18, 32.82], [-1.12, -9.62, 32.18], [-0.83, -13.39, 32.33], [0.0, -11.41, 31.65], [-0.67, -7.85, 31.27], [4.83, -11.05, 50.41], [1.05, -13.09, 50.08], [2.05, -11.0, 49.4], [-4.23, -3.73, 49.56], [3.34, -12.66, 48.89], [0.16, -0.35, 48.58], [-3.93, -3.62, 47.54], [1.98, -11.33, 47.19], [6.41, -11.16, 46.58], [3.13, -12.99, 46.68], [4.41, -10.97, 46.06], [1.1, -13.35, 45.75], [3.36, -12.91, 44.62], [-0.11, -0.33, 44.31], [1.09, -13.12, 43.7], [4.3, -11.28, 43.79], [-4.16, -3.64, 43.19], [2.02, -11.48, 42.87], [4.4, -11.11, 41.73], [0.93, -13.39, 41.42], [2.13, -11.32, 40.82], [-4.32, -3.91, 40.9], [-3.11, -1.84, 40.3], [3.06, -9.68, 39.99], [-4.21, -3.73, 38.85], [1.97, -11.59, 38.53], [-0.04, -0.23, 37.93], [-3.27, -2.11, 38.01], [4.36, -11.18, 37.41], [0.89, -13.45, 37.1], [3.17, -13.03, 35.96], [3.1, -9.78, 35.64], [1.19, -13.32, 35.04], [4.24, -11.48, 35.07], [-4.27, -3.96, 34.56], [1.87, -11.54, 34.2], [4.14, -11.01, 33.04], [1.16, -13.55, 32.77], [2.17, -11.45, 32.12], [-4.52, -4.44, 32.34], [-3.02, -1.77, 31.32], [2.42, -9.65, 31.24], [-4.82, -5.48, 50.41], [-2.16, -3.81, 50.08], [-1.16, -1.71, 49.4], [-1.01, -5.59, 49.56], [0.13, -3.37, 48.89], [-3.05, -5.93, 48.58], [-0.72, -5.47, 47.54], [-1.24, -2.04, 47.19], [-3.24, -5.58, 46.58], [-0.09, -3.7, 46.68], [-5.24, -5.4, 46.06], [-2.12, -4.07, 45.75], [0.14, -3.62, 44.62], [-3.32, -5.9, 44.31], [-2.12, -3.83, 43.7], [1.08, -2.0, 43.79], [-0.94, -5.49, 43.19], [-1.19, -2.2, 42.87], [-5.25, -5.54, 41.73], [-2.28, -4.1, 41.42], [-1.08, -2.03, 40.82], [-1.1, -5.76, 40.9], [0.1, -3.69, 40.3], [-0.15, -0.4, 39.99], [-1.0, -5.59, 38.85], [-1.24, -2.3, 38.53], [-3.26, -5.8, 37.93], [-0.06, -3.96, 38.01], [-5.29, -5.61, 37.41], [-2.33, -4.17, 37.1], [-0.14, -3.69, 35.96], [-0.23, -0.61, 35.65], [-2.17, -4.08, 35.0], [1.07, -2.23, 35.24], [-0.95, -5.69, 34.48], [-1.66, -2.29, 34.06], [0.86, -2.15, 33.23], [-2.47, -4.41, 32.73], [-1.2, -2.25, 32.1], [-1.06, -6.03, 32.32], [-0.11, -4.08, 31.69], [-0.17, -0.49, 31.55], [-1.61, -7.34, 50.41], [1.05, -5.66, 50.08], [2.05, -3.57, 49.4], [2.2, -7.44, 49.56], [-3.09, -8.94, 48.89], [0.16, -7.78, 48.58], [2.5, -7.33, 47.54], [1.98, -3.9, 47.19], [-0.02, -7.44, 46.58], [3.13, -5.56, 46.68], [-2.02, -7.25, 46.06], [1.1, -5.92, 45.75], [-3.08, -9.19, 44.62], [-0.11, -7.76, 44.31], [1.09, -5.69, 43.7], [-2.14, -7.57, 43.79], [2.28, -7.35, 43.19], [2.02, -4.06, 42.87], [-2.04, -7.39, 41.73], [0.93, -5.96, 41.42], [2.13, -3.89, 40.82], [2.12, -7.62, 40.9], [-3.11, -9.26, 40.3], [-3.37, -5.97, 39.99], [2.22, -7.45, 38.85], [1.97, -4.16, 38.53], [-0.04, -7.66, 37.93], [3.16, -5.82, 38.01], [-2.07, -7.46, 37.41], [0.89, -6.02, 37.1], [3.18, -5.64, 35.98], [-3.36, -6.1, 35.68], [1.1, -6.0, 35.05], [-2.2, -7.81, 35.14], [2.29, -7.61, 34.52], [1.82, -4.25, 34.29], [-2.4, -7.39, 33.16], [0.9, -6.26, 32.81], [2.01, -4.15, 32.25], [2.21, -7.9, 32.31], [3.24, -5.87, 31.78], [-3.96, -6.14, 31.26]], "relaxed_positions_A": [[2.02, -6.26, 7.19], [0.1, -7.37, 9.42], [4.15, -7.51, 9.24], [2.14, -8.67, 10.86], [-2.14, -8.67, 10.63], [-0.06, -9.94, 12.1], [2.19, -6.17, 12.18], [4.29, -7.43, 14.42], [0.0, -7.43, 14.42], [2.14, -8.67, 16.7], [-2.14, -8.67, 16.7], [2.14, -6.19, 18.1], [0.0, -9.91, 18.1], [0.0, -7.43, 19.51], [4.29, -7.43, 19.51], [-2.14, -8.67, 21.8], [2.14, -8.67, 21.8], [2.1, -6.22, 24.05], [0.02, -9.87, 24.1], [-2.15, -11.13, 25.39], [-0.03, -7.46, 25.56], [0.05, -4.9, 26.89], [-2.27, -8.72, 26.84], [2.05, -6.19, 28.94], [-0.13, -2.55, 7.19], [-2.04, -3.66, 9.42], [2.01, -3.8, 9.24], [-0.01, -4.96, 10.86], [-4.29, -4.95, 10.63], [-2.2, -6.23, 12.1], [0.05, -2.45, 12.18], [2.14, -3.71, 14.42], [-2.14, -3.71, 14.42], [0.0, -4.95, 16.7], [-4.29, -4.95, 16.7], [0.0, -2.48, 18.1], [-2.14, -6.19, 18.1], [-2.14, -3.71, 19.51], [2.14, -3.71, 19.51], [-4.29, -4.95, 21.8], [0.0, -4.95, 21.8], [-0.04, -2.5, 24.03], [-2.13, -6.19, 24.09], [-4.3, -7.43, 25.38], [-2.18, -3.72, 25.53], [4.4, -12.29, 26.93], [-4.4, -5.0, 26.78], [-0.01, -2.45, 28.86], [4.16, -9.98, 7.19], [2.25, -11.09, 9.42], [-0.14, -0.08, 9.24], [-2.15, -1.25, 10.86], [0.0, -12.38, 10.63], [-4.34, -2.51, 12.1], [4.34, -9.88, 12.18], [6.43, -11.14, 14.42], [2.14, -11.14, 14.42], [4.29, -12.38, 16.7], [0.0, -12.38, 16.7], [4.29, -9.91, 18.1], [2.14, -13.62, 18.1], [2.14, -11.14, 19.51], [6.43, -11.14, 19.51], [0.0, -12.38, 21.8], [4.29, -12.38, 21.8], [4.26, -9.9, 24.03], [2.18, -13.59, 24.07], [0.0, -14.84, 25.33], [2.16, -11.12, 25.56], [2.26, -8.62, 26.97], [-0.05, -12.42, 26.75], [4.71, -9.74, 29.07], [1.62, -9.2, 50.43], [4.28, -7.53, 50.1], [-1.16, -9.15, 49.42], [-1.01, -13.02, 49.58], [0.14, -10.81, 48.91], [3.39, -9.65, 48.6], [-0.71, -12.91, 47.56], [-1.23, -9.48, 47.21], [3.2, -9.31, 46.6], [-0.08, -11.14, 46.7], [1.2, -9.12, 46.08], [4.32, -7.79, 45.77], [0.15, -11.06, 44.64], [3.12, -9.63, 44.33], [4.32, -7.56, 43.72], [1.09, -9.43, 43.81], [-0.93, -12.93, 43.21], [-1.18, -9.64, 42.89], [1.19, -9.26, 41.75], [4.16, -7.82, 41.44], [-1.08, -9.47, 40.84], [5.34, -9.49, 40.92], [0.11, -11.13, 40.32], [-0.14, -7.83, 40.0], [-0.99, -13.03, 38.87], [-1.24, -9.74, 38.55], [3.18, -9.52, 37.95], [-0.05, -11.4, 38.03], [1.15, -9.33, 37.43], [4.11, -7.89, 37.12], [-0.01, -11.18, 35.97], [-0.17, -7.95, 35.67], [4.35, -7.81, 35.06], [1.08, -9.61, 35.16], [-0.83, -13.17, 34.5], [-1.47, -9.75, 34.22], [0.81, -9.2, 33.21], [4.15, -8.18, 32.84], [-1.11, -9.62, 32.21], [-0.82, -13.38, 32.35], [0.01, -11.41, 31.71], [-0.67, -7.85, 31.32], [4.83, -11.06, 50.43], [1.06, -13.1, 50.1], [2.06, -11.0, 49.42], [-4.22, -3.74, 49.58], [3.35, -12.67, 48.91], [0.17, -0.36, 48.6], [-3.92, -3.62, 47.56], [1.99, -11.33, 47.21], [6.42, -11.16, 46.6], [3.14, -12.99, 46.7], [4.42, -10.98, 46.08], [1.11, -13.36, 45.77], [3.36, -12.92, 44.64], [-0.1, -0.34, 44.33], [1.1, -13.13, 43.72], [4.3, -11.29, 43.81], [-4.15, -3.65, 43.21], [2.03, -11.49, 42.89], [4.4, -11.12, 41.75], [0.94, -13.4, 41.44], [2.14, -11.33, 40.84], [-4.31, -3.92, 40.92], [-3.11, -1.84, 40.32], [3.07, -9.69, 40.0], [-4.21, -3.74, 38.87], [1.98, -11.59, 38.55], [-0.04, -0.24, 37.95], [-3.27, -2.11, 38.03], [4.37, -11.19, 37.43], [0.9, -13.46, 37.12], [3.19, -13.05, 35.97], [3.11, -9.78, 35.67], [1.19, -13.31, 35.06], [4.25, -11.47, 35.09], [-4.27, -3.96, 34.57], [1.9, -11.54, 34.23], [4.14, -11.01, 33.07], [1.18, -13.53, 32.8], [2.19, -11.47, 32.15], [-4.5, -4.42, 32.36], [-3.01, -1.8, 31.36], [2.4, -9.65, 31.29], [-4.82, -5.49, 50.43], [-2.16, -3.82, 50.1], [-1.16, -1.72, 49.42], [-1.01, -5.59, 49.58], [0.14, -3.38, 48.91], [-3.05, -5.93, 48.6], [-0.71, -5.48, 47.56], [-1.23, -2.05, 47.21], [-3.23, -5.59, 46.6], [-0.08, -3.71, 46.7], [-5.23, -5.4, 46.08], [-2.11, -4.07, 45.77], [0.15, -3.63, 44.64], [-3.32, -5.91, 44.33], [-2.12, -3.84, 43.72], [1.09, -2.0, 43.81], [-0.93, -5.5, 43.21], [-1.18, -2.21, 42.89], [-5.25, -5.54, 41.75], [-2.28, -4.11, 41.44], [-1.08, -2.04, 40.84], [-1.09, -5.77, 40.92], [0.11, -3.7, 40.32], [-0.14, -0.4, 40.0], [-0.99, -5.6, 38.87], [-1.24, -2.31, 38.55], [-3.25, -5.81, 37.95], [-0.05, -3.97, 38.03], [-5.28, -5.61, 37.43], [-2.32, -4.17, 37.12], [-0.13, -3.7, 35.98], [-0.22, -0.6, 35.68], [-2.17, -4.06, 35.02], [1.07, -2.22, 35.26], [-0.96, -5.68, 34.51], [-1.59, -2.29, 34.09], [0.92, -2.18, 33.23], [-2.45, -4.38, 32.76], [-1.18, -2.28, 32.12], [-1.06, -6.02, 32.35], [-0.08, -4.09, 31.72], [-0.15, -0.5, 31.61], [-1.6, -7.35, 50.43], [1.06, -5.67, 50.1], [2.06, -3.58, 49.42], [2.21, -7.45, 49.58], [-3.08, -8.95, 48.91], [0.17, -7.79, 48.6], [2.51, -7.34, 47.56], [1.99, -3.91, 47.21], [-0.01, -7.45, 46.6], [3.14, -5.57, 46.7], [-2.01, -7.26, 46.08], [1.11, -5.93, 45.77], [-3.07, -9.2, 44.64], [-0.1, -7.77, 44.33], [1.1, -5.7, 43.72], [-2.13, -7.58, 43.81], [2.29, -7.36, 43.21], [2.03, -4.06, 42.89], [-2.03, -7.4, 41.75], [0.94, -5.97, 41.44], [2.14, -3.9, 40.84], [2.13, -7.63, 40.92], [-3.11, -9.27, 40.32], [-3.36, -5.98, 40.0], [2.23, -7.46, 38.87], [1.98, -4.16, 38.55], [-0.04, -7.67, 37.95], [3.17, -5.83, 38.03], [-2.07, -7.47, 37.43], [0.9, -6.03, 37.12], [3.2, -5.66, 36.01], [-3.36, -6.1, 35.71], [1.09, -6.01, 35.06], [-2.21, -7.81, 35.17], [2.29, -7.62, 34.54], [1.85, -4.27, 34.33], [-2.39, -7.38, 33.19], [0.9, -6.26, 32.84], [2.04, -4.13, 32.28], [2.21, -7.9, 32.33], [3.24, -5.86, 31.83], [-3.9, -6.13, 31.29]], "largest_force_eV_per_A": 0.017}, "notes_on_the_results": {"warnings": ["Ca₂PI's bare levels, and so the dipole, are those of its partly filled plane, and may be far from a real surface's. So may the line-up, where the crystals hardly bond."]}, "run_times": ["structure search with the learned potential PET-MAD and D3 (240 atoms): 897 s on 16 vCPUs (AMD EPYC).", "r²SCAN+rVV10 potentials and edges of a bulk crystal in our DFT code, 2 runs (4 to 6 atoms): 4 to 6 s each on 16 vCPUs (AMD EPYC).", "HSE06 band edges of a bulk crystal in our DFT code, 2 runs (4 to 6 atoms): 6 to 7 s each on 16 vCPUs (AMD EPYC).", "r²SCAN+rVV10 relaxation of a slab in our DFT code, 3 runs (72 to 240 atoms): 58 to 718 s each on 16 vCPUs (AMD EPYC, Intel Xeon).", "r²SCAN+rVV10 single point of a slab in our DFT code, 3 runs (72 to 240 atoms): 50 to 517 s each on 16 vCPUs (AMD EPYC, Intel Xeon)."]}